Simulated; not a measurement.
{"formula": "BaCu6Sn2", "space_group": "P4/mmm", "property": "Bader charges", "method": {"name": "r²SCAN, with Bader's analysis of the density", "program": "our DFT code", "known_error": "In our tests on over 100 crystals, our DFT code's and VASP's mean charges of an element differed by 0.01 e in the median, and by about 0.3 e at most, in perchlorates, where our DFT code's match a calculation with all the electrons."}, "notes": ["Sites are numbered by element in the order of the structure's list, and are given only where an element's atoms differ by 0.05 e or more.", "A Bader charge is not an oxidation state: in a salt it's usually smaller, and in an alloy it also counts how the atoms share the space.", "Our own script averages the atoms' charges, and gives any maximum of the density on a bond between two like atoms of a non-metal or metalloid to those atoms.", "Electrons between the atoms, as in an electride, count as an atom's unless the density has a maximum there.", "The values leave out spin–orbit coupling."], "structure": {"cell": {"a": 4.41, "c": 8.554}, "sites": [["Ba", "1a", 0, 0, 0], ["Cu", "1b", 0, 0, 0.5], ["Cu", "1d", 0.5, 0.5, 0.5], ["Cu", "4i", 0, 0.5, 0.3536], ["Sn", "2h", 0.5, 0.5, 0.1875]], "relaxed_in": "r²SCAN", "starting_structure": "a guess, made by putting other elements into a known structure and scaling its cell"}, "values": {"mean_charges_e": {"Ba": 1.21, "Cu": -0.09, "Sn": -0.35}, "charges_of_unlike_sites_e": {"Cu1": -0.01, "Cu2": -0.03, "Cu3": -0.12}, "mean_basin_volumes_Å3": {"Ba": 26.5, "Cu": 14.3, "Sn": 26.9}}, "ground_state": {"method": "r²SCAN", "program": "our DFT code", "energy_above_hull_meV_per_atom": 134, "magnetic_order": "none"}, "run_times": {"this_property": ["Our DFT code, r²SCAN single point with Bader charges (9 atoms, 512 k-points): 28 s on 4 vCPUs (AMD EPYC)."]}}